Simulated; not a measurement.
{"material": "P2₁/c Ag₂SiS₃(10-1) on P6₃/mmc MoSe₂(0001)", "family": "junctions of semiconductors and insulators", "design": {"substrate": "MoSe2", "film": "Ag2SiS3", "fit": 1}, "method": "One abrupt interface between two stoichiometric slabs in vacuum, at 0 K, with the film strained to the substrate. Indices are on the axes of each space group's standard setting. Each crystal was relaxed beforehand in r²SCAN+rVV10 in VASP. The learned potential PET-MAD ranked its faces and endings, and with D3 chose the arrangement, and but for magnetic metals and some other magnets set the film's thinning and inner displacements and each slab's far face, which DFT holds as they are. r²SCAN+rVV10 in our DFT code (PAW, 480 eV, dipole correction) relaxed up to 6 Å on each side of the interface, and the same atoms of each slab alone, for up to three pairs of endings. The values are those of the pair with the highest work of separation less the cost of its two cuts, which is the potential's less what the bare slabs gain in DFT. Band edges are those of the unstrained bulk crystals in HSE06, plus any spin–orbit shift from r²SCAN in VASP, lined up by the atoms' potentials in each slab's middle, and followed to the interface along any field there.", "check_against_measurements": {"summary": "The valence offsets were compared with published measurements on 103 pairs, whatever face was measured, and the conduction offsets on 40, many of them derived from measured gaps. They were 0.91 and 0.93 eV off (root mean square). Half of the valence offsets were within 0.38 eV, but 19 missed by over 1 eV, and the worst by 3.9 eV. Sorted afterwards, those with a face that is said to be made neutral by a partly filled plane, or with a warning of a field, did no better than predicting no change, and those with a gap of over 6 eV were about 1.2 eV off. The work and the dipole are unchecked. About a fifth of the library was added after this comparison: most of its magnets, ordered alloys and semimetals, every crystal of over 24 atoms, and those with Pr, Nd or a noble gas.", "properties": {"valence offset": {"bar": "missed, with a mean error in a change of 0.92 eV, against a bar of 0.35 and 1.76 for predicting no change", "least_change_taken_as_resolved": "0.95 eV"}, "conduction offset": {"bar": "missed, with a mean error in a change of 0.70 eV, against a bar of 0.35 and 1.42 for predicting no change", "least_change_taken_as_resolved": "0.95 eV"}}}, "warnings": ["Nothing tests how far the two crystals would react in time, or whether this interface could be grown. Other faces, endings or oxygen contents can give very different values."], "caution": "Some of these results are doubtful; see the notes after them.", "substrate": {"formula": "MoSe2", "space_group": "P6_3/mmc", "lattice_lengths_A": [3.31, 3.31, 13.126], "face": "(0001)", "cells_in_the_ending": 1, "outer_planes_before_relaxing": "Se, Mo at 1.7 Å", "on_the_relaxed_bare_face": "each element's outermost atom lies at a depth of 0.0 Å for Se and 1.7 Å for Mo", "hse06_gap_eV": 1.4, "r2scan_rvv10_gap_without_spin_orbit_coupling_eV": 1.0, "spin_orbit_coupling_included": true, "bare_ionisation_energy_eV": 5.4, "bare_electron_affinity_eV": 4.0}, "film": {"formula": "Ag2SiS3", "space_group": "P2_1/c", "lattice_lengths_A": [6.587, 6.612, 13.043], "face": "(10-1)", "cells_in_the_ending": 1, "outer_planes_before_relaxing": "Ag, S₂ at 0.7 Å, SiS at 1.4 Å, Ag₂ at 2.5 Å (the cut goes through a plane of S₃, and leaves it partly filled, with S₂)", "on_the_relaxed_bare_face": "each element's outermost atom lies at a depth of 0.0 Å for S, 0.1 Å for Ag and 0.8 Å for Si", "note": "The lattice lengths are the unstrained crystal's, and the bare levels the strained film's.", "hse06_gap_eV": 2.51, "r2scan_rvv10_gap_without_spin_orbit_coupling_eV": 1.82, "spin_orbit_coupling_included": true, "bare_ionisation_energy_eV": 6.53, "bare_electron_affinity_eV": 4.03}, "fit": "1 cell of Ag₂SiS₃(10-1) on 8 of MoSe₂(0001), with [010] along [11-20], in 75.9 Å² and 168 atoms; the film is strained by +0.1% and −0.6% in the plane and +0.4% along its normal", "values": {"valence_offset_eV": -0.81, "conduction_offset_eV": 0.29, "work_of_separation_J_per_m2": 0.23, "shortest_distance_across_A": 2.83, "interface_dipole_eV": 0.32, "alignment": "straddling (type I), with the lower conduction edge in MoSe₂ and the higher valence edge in MoSe₂"}, "standard_errors": {}, "definitions": {"valence_offset_eV": "The film's valence edge less the substrate's.", "conduction_offset_eV": "The film's conduction edge less the substrate's.", "work_of_separation_J_per_m2": "The energy to part the interface into two relaxed slabs, with the film still strained.", "shortest_distance_across_A": "The shortest distance between an atom of the substrate and one of the film.", "interface_dipole_eV": "How far joining raises the film's levels against the substrate's, from where a common vacuum level puts them."}, "search": ["the learned potential PET-MAD, with D3's dispersion, relaxed 32 placings, and has a work of separation of 0.24 J/m² for this one", "MoSe₂ ends, before relaxing and in one cell of its face, in Se, Mo at 1.7 Å", "Ag₂SiS₃ ends, before relaxing and in one cell of its face, in Ag, S₂ at 0.7 Å, SiS at 1.4 Å, Ag₂ at 2.5 Å (the cut goes through a plane of S₃, and leaves it partly filled, with S₂)"], "other_endings": [], "bonding": "shortest distance across 2.83 Å (Ag–Se, the film's atom first); contacts within 1.17 times their covalent radii and 0.7 Å of both atoms' shortest: Ag–Se 1.3 per nm² at 2.83 Å", "structure": {"cell_A": [[6.62, 0.0, 0.0], [0.0, 11.466, 0.0], [0.0, 0.0, 60.48]], "symbols": "Se Mo Se Se Mo Se Se Mo Se Se Mo Se Se Mo Se Se Mo Se Se Mo Se Se Mo Se Se Mo Se Se Mo Se Se Mo Se Se Mo Se Se Mo Se Se Mo Se Se Mo Se Se Mo Se Se Mo Se Se Mo Se Se Mo Se Se Mo Se Se Mo Se Se Mo Se Se Mo Se Se Mo Se Se Mo Se Se Mo Se Se Mo Se Se Mo Se Se Mo Se Se Mo Se Se Mo Se Se Mo Se Ag S S S Si Ag Ag Ag Si S S S S S S Si Ag Ag Ag Ag Si S S S S S S Si Ag Ag Ag Ag Si S S S S S S Si Ag Ag Ag Ag Si S S S S S S Si Ag Ag Ag Ag Si S S S S S S Si Ag Ag Ag Si S S S Ag", "substrate_atoms": 96, "positions_from_the_learned_potential_A": [[1.66, 0.96, 7.06], [0.0, 1.91, 8.71], [1.66, 0.95, 10.36], [6.62, 1.91, 13.64], [1.66, 0.96, 15.3], [6.62, 1.91, 16.96], [1.66, 0.96, 20.21], [6.62, 1.91, 21.87], [1.66, 0.96, 23.53], [6.6, 1.93, 26.83], [1.64, 0.97, 28.48], [6.61, 1.92, 30.14], [4.97, 0.96, 7.06], [3.31, 1.91, 8.71], [4.97, 0.95, 10.36], [3.31, 1.91, 13.64], [4.96, 0.96, 15.3], [3.31, 1.91, 16.96], [4.96, 0.96, 20.21], [3.31, 1.91, 21.87], [4.96, 0.96, 23.53], [3.29, 1.93, 26.83], [4.95, 0.97, 28.48], [3.3, 1.94, 30.12], [3.31, 3.82, 7.06], [1.66, 4.78, 8.71], [3.31, 3.82, 10.36], [1.66, 4.78, 13.64], [3.31, 3.82, 15.3], [1.66, 4.78, 16.96], [3.31, 3.82, 20.21], [1.66, 4.78, 21.87], [3.31, 3.82, 23.53], [1.63, 4.8, 26.82], [3.29, 3.85, 28.48], [1.63, 4.82, 30.11], [1.66, 6.69, 7.06], [0.0, 7.64, 8.71], [1.66, 6.69, 10.36], [6.62, 7.64, 13.64], [1.66, 6.69, 15.3], [6.62, 7.64, 16.96], [1.66, 6.69, 20.21], [6.62, 7.64, 21.87], [1.66, 6.69, 23.53], [6.59, 7.66, 26.82], [1.63, 6.72, 28.46], [6.6, 7.66, 30.12], [0.0, 3.82, 7.06], [4.97, 4.78, 8.71], [0.0, 3.82, 10.36], [4.96, 4.78, 13.64], [6.62, 3.82, 15.3], [4.96, 4.78, 16.96], [6.62, 3.82, 20.21], [4.96, 4.78, 21.87], [6.62, 3.82, 23.53], [4.95, 4.8, 26.82], [6.6, 3.84, 28.48], [4.94, 4.8, 30.14], [4.97, 6.69, 7.06], [3.31, 7.64, 8.71], [4.97, 6.69, 10.36], [3.31, 7.64, 13.64], [4.96, 6.69, 15.3], [3.31, 7.64, 16.96], [4.96, 6.69, 20.21], [3.31, 7.64, 21.87], [4.96, 6.69, 23.53], [3.29, 7.67, 26.82], [4.94, 6.71, 28.48], [3.28, 7.66, 30.13], [3.31, 9.55, 7.06], [1.66, 10.51, 8.71], [3.31, 9.55, 10.36], [1.66, 10.51, 13.64], [3.31, 9.56, 15.3], [1.66, 10.51, 16.96], [3.31, 9.56, 20.21], [1.66, 10.51, 21.87], [3.31, 9.56, 23.53], [1.63, 10.53, 26.83], [3.29, 9.57, 28.47], [1.63, 10.52, 30.12], [0.0, 9.55, 7.06], [4.97, 10.51, 8.71], [0.0, 9.55, 10.36], [4.96, 10.51, 13.64], [6.62, 9.56, 15.3], [4.96, 10.51, 16.96], [6.62, 9.56, 20.21], [4.96, 10.51, 21.87], [6.62, 9.56, 23.53], [4.94, 10.54, 26.82], [6.59, 9.57, 28.47], [4.94, 10.53, 30.13], [3.84, 9.52, 53.29], [6.05, 10.5, 53.35], [5.38, 7.03, 53.42], [2.0, 8.1, 52.72], [6.47, 8.58, 52.62], [4.51, 6.03, 51.36], [4.97, 10.99, 51.03], [2.04, 4.21, 50.27], [2.02, 8.37, 50.57], [6.51, 8.63, 50.38], [6.16, 4.46, 50.19], [0.04, 1.09, 50.0], [3.01, 10.07, 49.82], [2.73, 6.62, 49.61], [3.41, 2.38, 49.37], [5.58, 2.67, 49.25], [5.03, 7.33, 48.84], [1.35, 11.37, 48.21], [0.78, 5.39, 48.05], [3.75, 9.56, 47.42], [3.45, 2.62, 47.18], [5.6, 2.9, 47.06], [6.14, 10.1, 46.85], [5.77, 6.62, 46.62], [2.46, 4.32, 46.49], [2.84, 0.84, 46.26], [2.29, 8.05, 46.04], [0.14, 8.32, 45.93], [0.44, 1.38, 45.69], [4.24, 5.44, 44.93], [4.7, 11.11, 44.87], [1.89, 3.7, 44.11], [2.19, 8.22, 43.88], [0.03, 8.49, 43.76], [6.11, 4.23, 43.55], [6.49, 0.75, 43.32], [3.18, 9.93, 43.18], [2.8, 6.45, 42.95], [3.35, 2.18, 42.74], [5.5, 2.45, 42.62], [5.21, 6.97, 42.38], [1.39, 11.03, 41.63], [0.94, 5.23, 41.57], [3.75, 9.28, 40.81], [3.45, 2.34, 40.57], [5.6, 2.62, 40.46], [6.14, 9.82, 40.24], [5.77, 6.34, 40.01], [2.46, 4.05, 39.88], [2.84, 0.56, 39.65], [2.29, 7.77, 39.43], [0.14, 8.05, 39.32], [0.44, 1.1, 39.08], [4.05, 5.32, 38.45], [4.67, 10.76, 38.28], [1.75, 3.3, 37.65], [2.27, 8.03, 37.24], [0.1, 8.28, 37.13], [6.05, 4.01, 36.94], [6.35, 0.58, 36.69], [3.3, 9.63, 36.49], [2.88, 6.25, 36.29], [3.24, 1.98, 36.16], [5.36, 2.28, 35.94], [5.41, 6.4, 36.23], [1.57, 11.13, 35.35], [1.19, 4.68, 35.2], [3.2, 2.07, 33.95], [5.33, 2.55, 33.8], [2.08, 3.63, 33.18], [2.77, 0.16, 33.18], [0.54, 1.18, 32.89]], "relaxed_positions_A": [[1.66, 0.96, 7.06], [0.0, 1.91, 8.71], [1.66, 0.95, 10.36], [6.62, 1.91, 13.64], [1.66, 0.96, 15.3], [6.62, 1.91, 16.96], [1.66, 0.96, 20.21], [6.62, 1.91, 21.87], [1.66, 0.96, 23.53], [6.61, 1.93, 26.81], [1.65, 0.97, 28.46], [6.6, 1.92, 30.11], [4.97, 0.96, 7.06], [3.31, 1.91, 8.71], [4.97, 0.95, 10.36], [3.31, 1.91, 13.64], [4.96, 0.96, 15.3], [3.31, 1.91, 16.96], [4.96, 0.96, 20.21], [3.31, 1.91, 21.87], [4.96, 0.96, 23.53], [3.29, 1.93, 26.8], [4.94, 0.96, 28.46], [3.3, 1.94, 30.11], [3.31, 3.82, 7.06], [1.66, 4.78, 8.71], [3.31, 3.82, 10.36], [1.66, 4.78, 13.64], [3.31, 3.82, 15.3], [1.66, 4.78, 16.96], [3.31, 3.82, 20.21], [1.66, 4.78, 21.87], [3.31, 3.82, 23.53], [1.63, 4.79, 26.79], [3.29, 3.84, 28.45], [1.63, 4.82, 30.1], [1.66, 6.69, 7.06], [0.0, 7.64, 8.71], [1.66, 6.69, 10.36], [6.62, 7.64, 13.64], [1.66, 6.69, 15.3], [6.62, 7.64, 16.96], [1.66, 6.69, 20.21], [6.62, 7.64, 21.87], [1.66, 6.69, 23.53], [6.59, 7.66, 26.78], [1.63, 6.72, 28.44], [6.6, 7.66, 30.1], [0.0, 3.82, 7.06], [4.97, 4.78, 8.71], [0.0, 3.82, 10.36], [4.96, 4.78, 13.64], [6.62, 3.82, 15.3], [4.96, 4.78, 16.96], [6.62, 3.82, 20.21], [4.96, 4.78, 21.87], [6.62, 3.82, 23.53], [4.95, 4.79, 26.8], [6.6, 3.85, 28.46], [4.94, 4.8, 30.12], [4.97, 6.69, 7.06], [3.31, 7.64, 8.71], [4.97, 6.69, 10.36], [3.31, 7.64, 13.64], [4.96, 6.69, 15.3], [3.31, 7.64, 16.96], [4.96, 6.69, 20.21], [3.31, 7.64, 21.87], [4.96, 6.69, 23.53], [3.29, 7.66, 26.79], [4.95, 6.7, 28.45], [3.29, 7.66, 30.1], [3.31, 9.55, 7.06], [1.66, 10.51, 8.71], [3.31, 9.55, 10.36], [1.66, 10.51, 13.64], [3.31, 9.56, 15.3], [1.66, 10.51, 16.96], [3.31, 9.56, 20.21], [1.66, 10.51, 21.87], [3.31, 9.56, 23.53], [1.64, 10.53, 26.79], [3.29, 9.57, 28.45], [1.63, 10.51, 30.1], [0.0, 9.55, 7.06], [4.97, 10.51, 8.71], [0.0, 9.55, 10.36], [4.96, 10.51, 13.64], [6.62, 9.56, 15.3], [4.96, 10.51, 16.96], [6.62, 9.56, 20.21], [4.96, 10.51, 21.87], [6.62, 9.56, 23.53], [4.94, 10.53, 26.79], [6.59, 9.57, 28.44], [4.95, 10.52, 30.12], [3.84, 9.52, 53.3], [6.05, 10.5, 53.36], [5.37, 7.03, 53.43], [1.99, 8.09, 52.73], [6.47, 8.58, 52.62], [4.5, 6.03, 51.37], [4.96, 10.99, 51.04], [2.03, 4.21, 50.28], [2.01, 8.36, 50.58], [6.51, 8.62, 50.39], [6.15, 4.46, 50.2], [0.03, 1.09, 50.01], [3.0, 10.07, 49.82], [2.73, 6.62, 49.61], [3.41, 2.38, 49.37], [5.58, 2.67, 49.26], [5.02, 7.32, 48.85], [1.34, 11.37, 48.22], [0.78, 5.39, 48.06], [3.74, 9.56, 47.43], [3.44, 2.62, 47.19], [5.6, 2.9, 47.07], [6.14, 10.1, 46.86], [5.76, 6.62, 46.63], [2.45, 4.32, 46.49], [2.83, 0.84, 46.27], [2.29, 8.04, 46.05], [0.13, 8.32, 45.93], [0.43, 1.38, 45.7], [4.23, 5.44, 44.94], [4.7, 11.11, 44.88], [1.89, 3.7, 44.12], [2.19, 8.22, 43.88], [0.03, 8.49, 43.77], [6.1, 4.23, 43.56], [6.48, 0.75, 43.32], [3.17, 9.93, 43.19], [2.8, 6.44, 42.96], [3.34, 2.17, 42.75], [5.5, 2.45, 42.63], [5.2, 6.97, 42.39], [1.39, 11.03, 41.64], [0.93, 5.23, 41.58], [3.74, 9.28, 40.82], [3.44, 2.34, 40.58], [5.6, 2.62, 40.46], [6.14, 9.82, 40.25], [5.76, 6.34, 40.02], [2.45, 4.04, 39.89], [2.83, 0.56, 39.66], [2.29, 7.77, 39.44], [0.13, 8.05, 39.33], [0.43, 1.1, 39.09], [4.07, 5.28, 38.45], [4.66, 10.77, 38.28], [1.77, 3.34, 37.63], [2.28, 8.01, 37.25], [0.1, 8.29, 37.14], [6.05, 4.02, 36.95], [6.36, 0.57, 36.7], [3.31, 9.62, 36.5], [2.88, 6.22, 36.3], [3.24, 1.97, 36.18], [5.37, 2.27, 35.96], [5.4, 6.41, 36.22], [1.58, 11.11, 35.36], [1.15, 4.67, 35.2], [3.19, 2.08, 33.96], [5.34, 2.54, 33.82], [2.09, 3.65, 33.19], [2.77, 0.18, 33.19], [0.53, 1.2, 32.79]], "largest_force_eV_per_A": 0.045}, "notes_on_the_results": {"warnings": ["Ag₂SiS₃'s bare levels, and so the dipole, are those of its partly filled plane, and may be far from a real surface's. So may the line-up, where the crystals hardly bond."]}, "run_times": ["structure search with the learned potential PET-MAD and D3 (168 atoms): 304 s on 16 vCPUs (AMD EPYC).", "r²SCAN+rVV10 potentials and edges of a bulk crystal in our DFT code, 2 runs (6 to 24 atoms): 5 to 13 s each on 16 vCPUs (AMD EPYC).", "HSE06 band edges of a bulk crystal in our DFT code (6 atoms): 9 s on 16 vCPUs (AMD EPYC).", "HSE06 band edges of a bulk crystal in our DFT code (24 atoms): 30 s on 60 vCPUs (AMD EPYC).", "r²SCAN+rVV10 relaxation of a slab in our DFT code, 3 runs (72 to 168 atoms): 84 to 652 s each on 16 vCPUs (AMD EPYC, Intel Xeon).", "r²SCAN+rVV10 single point of a slab in our DFT code, 3 runs (72 to 168 atoms): 51 to 347 s each on 16 vCPUs (AMD EPYC)."]}